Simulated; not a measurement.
{"formula": "SrBiO(AsO4)", "space_group": "P-1", "property": "infrared spectrum", "method": {"name": "r²SCAN, from the harmonic vibrations at Γ and the Born charges", "program": "dft", "known_error": "In our tests of r²SCAN on 200 measured infrared and Raman lines of 41 crystals, half of the frequencies were within 1.6% and nine in ten within 7%, soft ones worst, but no intensity was compared with a measurement."}, "notes": ["By symmetry, the optical modes are 24Ag, seen in Raman spectra alone; and 21Au, seen in infrared spectra alone.", "Only a few kinds of bond are examined in naming a mode's motion, so it may also stretch others.", "The lines are at their harmonic, transverse frequencies. Stability away from Γ wasn't calculated. Intensities are areas, averaged over directions and for a mole of the formula as it's written. A relative one has the largest as 100, and is null where symmetry forbids the line. Only the main shares of the kinetic energy are given.", "The values leave out spin–orbit coupling.", "The remaining notes are on the crystal's structure and ground state.", "With spin–orbit coupling a gap in r²SCAN is usually too narrow, so it needn't be nearer the real one than the gap without."], "structure": {"cell": {"a": 5.859, "b": 7.063, "c": 7.11, "alpha": 105.67, "beta": 110.55, "gamma": 100.45}, "sites": [["Sr", "2i", 0.1816, 0.115, 0.3287], ["Bi", "2i", 0.4087, 0.7448, 0.9646], ["As", "2i", 0.1802, 0.656, 0.3672], ["O", "2i", 0.0433, 0.226, 0.6315], ["O", "2i", 0.0533, 0.4061, 0.2003], ["O", "2i", 0.2602, 0.9941, 0.969], ["O", "2i", 0.3716, 0.6666, 0.6154], ["O", "2i", 0.3885, 0.8006, 0.3034]], "relaxed_in": "r²SCAN", "starting_structure": "a guess, made by putting other elements into another crystal's structure, and relaxing or resizing it with learned potentials"}, "values": {"infrared_active_lines": 21, "strongest_line_cm-1": 729, "its_intensity_km_per_mol": 1147, "total_intensity_km_per_mol": 5392, "highest_polar_longitudinal_frequency_cm-1": 875, "lines": [{"frequency_cm-1": 72, "symmetry": "Ag", "relative_intensity": null, "raman_active": true, "kinetic_energy": "Bi 57%, Sr 19%"}, {"frequency_cm-1": 79, "symmetry": "Ag", "relative_intensity": null, "raman_active": true, "kinetic_energy": "Bi 59%, Sr 18%"}, {"frequency_cm-1": 85, "symmetry": "Au", "relative_intensity": 3, "raman_active": false, "kinetic_energy": "Bi 48%, Sr 25%"}, {"frequency_cm-1": 90, "symmetry": "Ag", "relative_intensity": null, "raman_active": true, "kinetic_energy": "Bi 47%, As 21%, O 19%"}, {"frequency_cm-1": 103, "symmetry": "Au", "relative_intensity": 2, "raman_active": false, "kinetic_energy": "O 41%, Bi 24%, Sr 22%"}, {"frequency_cm-1": 103, "symmetry": "Ag", "relative_intensity": null, "raman_active": true, "kinetic_energy": "O 37%, As 31%, Sr 20%"}, {"frequency_cm-1": 113, "symmetry": "Au", "relative_intensity": 3, "raman_active": false, "kinetic_energy": "Bi 38%, Sr 32%, O 16%"}, {"frequency_cm-1": 124, "symmetry": "Ag", "relative_intensity": null, "raman_active": true, "kinetic_energy": "Sr 50%, Bi 21%, O 15%"}, {"frequency_cm-1": 130, "symmetry": "Ag", "relative_intensity": null, "raman_active": true, "kinetic_energy": "Sr 39%, O 38%, As 17%"}, {"frequency_cm-1": 136, "symmetry": "Ag", "relative_intensity": null, "raman_active": true, "kinetic_energy": "Sr 39%, O 27%, As 20%"}, {"frequency_cm-1": 136, "symmetry": "Au", "relative_intensity": 17, "raman_active": false, "kinetic_energy": "O 52%, Bi 17%, Sr 16%"}, {"frequency_cm-1": 144, "symmetry": "Au", "relative_intensity": 11, "raman_active": false, "kinetic_energy": "Sr 47%, O 28%, As 18%"}, {"frequency_cm-1": 163, "symmetry": "Ag", "relative_intensity": null, "raman_active": true, "kinetic_energy": "Sr 39%, Bi 24%, O 20%"}, {"frequency_cm-1": 166, "symmetry": "Au", "relative_intensity": 19, "raman_active": false, "kinetic_energy": "Sr 61%, O 20%, As 18%"}, {"frequency_cm-1": 176, "symmetry": "Ag", "relative_intensity": null, "raman_active": true, "kinetic_energy": "O 89%", "motion": "turns AsO₄ groups"}, {"frequency_cm-1": 180, "symmetry": "Au", "relative_intensity": 10, "raman_active": false, "kinetic_energy": "O 76%", "motion": "turns AsO₄ groups"}, {"frequency_cm-1": 181, "symmetry": "Ag", "relative_intensity": null, "raman_active": true, "kinetic_energy": "Bi 43%, Sr 31%, O 17%"}, {"frequency_cm-1": 199, "symmetry": "Au", "relative_intensity": 7, "raman_active": false, "kinetic_energy": "O 68%, Sr 19%", "motion": "turns AsO₄ groups"}, {"frequency_cm-1": 202, "symmetry": "Ag", "relative_intensity": null, "raman_active": true, "kinetic_energy": "O 70%, Sr 18%", "motion": "turns AsO₄ groups"}, {"frequency_cm-1": 214, "symmetry": "Au", "relative_intensity": 11, "raman_active": false, "kinetic_energy": "O 93%", "motion": "turns AsO₄ groups"}, {"frequency_cm-1": 222, "symmetry": "Ag", "relative_intensity": null, "raman_active": true, "kinetic_energy": "O 84%", "motion": "turns AsO₄ groups"}, {"frequency_cm-1": 268, "symmetry": "Ag", "relative_intensity": null, "raman_active": true, "kinetic_energy": "O 93%"}, {"frequency_cm-1": 277, "symmetry": "Au", "relative_intensity": 17, "raman_active": false, "kinetic_energy": "O 93%"}, {"frequency_cm-1": 314, "symmetry": "Au", "relative_intensity": 29, "raman_active": false, "kinetic_energy": "O 88%", "motion": "bends AsO₄ groups"}, {"frequency_cm-1": 314, "symmetry": "Ag", "relative_intensity": null, "raman_active": true, "kinetic_energy": "O 95%", "motion": "bends AsO₄ groups"}, {"frequency_cm-1": 344, "symmetry": "Ag", "relative_intensity": null, "raman_active": true, "kinetic_energy": "O 98%", "motion": "bends AsO₄ groups"}, {"frequency_cm-1": 355, "symmetry": "Au", "relative_intensity": 21, "raman_active": false, "kinetic_energy": "O 81%, As 18%", "motion": "bends AsO₄ groups"}, {"frequency_cm-1": 382, "symmetry": "Au", "relative_intensity": 14, "raman_active": false, "kinetic_energy": "O 86%", "motion": "bends AsO₄ groups"}, {"frequency_cm-1": 391, "symmetry": "Au", "relative_intensity": 9, "raman_active": false, "kinetic_energy": "O 86%", "motion": "bends AsO₄ groups"}, {"frequency_cm-1": 398, "symmetry": "Ag", "relative_intensity": null, "raman_active": true, "kinetic_energy": "O 81%, As 19%", "motion": "bends AsO₄ groups"}, {"frequency_cm-1": 402, "symmetry": "Au", "relative_intensity": 42, "raman_active": false, "kinetic_energy": "O 88%", "motion": "stretches Bi–O"}, {"frequency_cm-1": 422, "symmetry": "Ag", "relative_intensity": null, "raman_active": true, "kinetic_energy": "O 79%, As 19%", "motion": "bends AsO₄ groups"}, {"frequency_cm-1": 426, "symmetry": "Au", "relative_intensity": 5, "raman_active": false, "kinetic_energy": "O 83%, As 16%", "motion": "bends AsO₄ groups"}, {"frequency_cm-1": 433, "symmetry": "Ag", "relative_intensity": null, "raman_active": true, "kinetic_energy": "O 90%", "motion": "bends AsO₄ groups"}, {"frequency_cm-1": 462, "symmetry": "Ag", "relative_intensity": null, "raman_active": true, "kinetic_energy": "O 90%", "motion": "stretches Bi–O"}, {"frequency_cm-1": 518, "symmetry": "Au", "relative_intensity": 52, "raman_active": false, "kinetic_energy": "O 93%", "motion": "stretches Bi–O"}, {"frequency_cm-1": 555, "symmetry": "Ag", "relative_intensity": null, "raman_active": true, "kinetic_energy": "O 97%", "motion": "stretches Bi–O"}, {"frequency_cm-1": 728, "symmetry": "Ag", "relative_intensity": null, "raman_active": true, "kinetic_energy": "O 80%, As 20%", "motion": "stretches As–O antisymmetrically"}, {"frequency_cm-1": 729, "symmetry": "Au", "relative_intensity": 100, "raman_active": false, "kinetic_energy": "O 81%, As 19%", "motion": "stretches As–O antisymmetrically"}, {"frequency_cm-1": 800, "symmetry": "Ag", "relative_intensity": null, "raman_active": true, "kinetic_energy": "O 80%, As 20%", "motion": "stretches As–O antisymmetrically"}, {"frequency_cm-1": 816, "symmetry": "Au", "relative_intensity": 38, "raman_active": false, "kinetic_energy": "O 86%", "motion": "stretches As–O"}, {"frequency_cm-1": 818, "symmetry": "Au", "relative_intensity": 30, "raman_active": false, "kinetic_energy": "O 89%", "motion": "stretches As–O"}, {"frequency_cm-1": 820, "symmetry": "Ag", "relative_intensity": null, "raman_active": true, "kinetic_energy": "O 96%", "motion": "stretches As–O"}, {"frequency_cm-1": 839, "symmetry": "Au", "relative_intensity": 30, "raman_active": false, "kinetic_energy": "O 85%, As 15%", "motion": "stretches As–O"}, {"frequency_cm-1": 848, "symmetry": "Ag", "relative_intensity": null, "raman_active": true, "kinetic_energy": "O 83%, As 17%", "motion": "stretches As–O antisymmetrically"}]}, "ground_state": {"method": "r²SCAN", "program": "dft", "energy_above_hull_meV_per_atom": 0, "magnetic_order": "none"}, "notes_on_the_results": {"notes": ["The Born charges, as means over directions and each element's atoms, are 2.53 for Sr, 3.91 for Bi, 3.63 for As and −2.01 for O. A line's dipole needn't follow from the mean Born charges, since their principal values run from 2.60 to 4.76 for Bi and from −3.70 to −1.12 for O.", "The remaining notes are on the crystal's structure and ground state.", "Without spin–orbit coupling, a wide gap in r²SCAN of an oxide of Bi is typically within about 10% of the measured edge of absorption."]}, "run_times": {"this_property": ["r²SCAN DFPT Γ-point phonons, permittivity and Born charges with their ground state (16 atoms, 36 k-points, further k-points of its own for the field's response): 42 s on 16 vCPUs (AMD EPYC)."]}}